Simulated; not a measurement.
{"formula": "Sr7Ag2Al6F34", "space_group": "C2/m", "property": "effective masses", "method": {"name": "r²SCAN without spin–orbit coupling or phonons, as the bare bands' conductivity masses, averaged over each edge's carriers at 300 K", "program": "The DFT code and BoltzTraP2 26.3.1", "known_error": "We have no test on bands as narrow as its holes', whose masses depend strongly on the functional, and whose real carriers often hop as small polarons, while in our tests the electrons' masses of 12 semiconductors were 8% off HSE06's."}, "notes": ["A carrier's mass is the harmonic mean over directions.", "The distance to the next band is the least at one k-point, among the states within 0.1 eV of the edge.", "A density-of-states mass gives the effective density of states at 300 K, and can lie under the conductivity mass where a band isn't parabolic.", "Values are capped at 50 mₑ. A heavier mass is only rough, and the interpolation's noise can make it far too light.", "Coordinates of k are in the reciprocal axes of the conventional cell.", "The remaining notes are on the crystal's structure and ground state.", "r²SCAN puts Cu's and Ag's filled d levels too high, so such a compound's gap is typically 1 to 2 eV too narrow, and can close."], "structure": {"cell": {"a": 16.272, "b": 10.982, "c": 7.196, "beta": 101.68}, "sites": [["Ag", "2a", 0, 0, 0], ["Ag", "2c", 0, 0, 0.5], ["Sr", "2b", 0, 0.5, 0], ["Sr", "4i", 0.2392, 0, 0.8727], ["Sr", "8j", 0.146, 0.2045, 0.2991], ["Al", "4i", 0.3307, 0, 0.4532], ["Al", "8j", 0.1126, 0.2603, 0.7986], ["F", "4i", 0.0921, 0, 0.2827], ["F", "4i", 0.2582, 0, 0.2292], ["F", "4i", 0.3974, 0, 0.6852], ["F", "8j", 0.0028, 0.2759, 0.7957], ["F", "8j", 0.1, 0.1558, 0.604], ["F", "8j", 0.1055, 0.3849, 0.6282], ["F", "8j", 0.1227, 0.1329, 0.9623], ["F", "8j", 0.1308, 0.3678, 0.9986], ["F", "8j", 0.2234, 0.2468, 0.8107], ["F", "8j", 0.2313, 0.3846, 0.4591]], "relaxed_in": "r²SCAN", "starting_structure": "a guess, made by putting other elements into another crystal's structure, and relaxing or resizing it with learned potentials"}, "values": {"electron_mass_mₑ": 1.1, "electron_masses_by_direction_mₑ": {"along c": 0.79, "normal to the bc plane": 1.4, "along b": 1.5}, "electron_density_of_states_mass_mₑ": 1.1, "effective_density_of_conduction_states_at_300_K_per_cm3": 2.8e+19, "conduction_bottom_at": "Γ", "distance_to_the_next_conduction_band_eV": 1.92, "hole_mass_mₑ": "over 50", "hole_masses_by_direction_mₑ": {"along c": 18, "along b": "over 50", "normal to the bc plane": "over 50"}, "hole_density_of_states_mass_mₑ": 16, "effective_density_of_valence_states_at_300_K_per_cm3": 1.7e+21, "valence_top_at": "zone-boundary point k = (0.5, 0.5, 0)", "distance_to_the_next_valence_band_eV": 0.04}, "ground_state": {"method": "r²SCAN", "program": "dft", "energy_above_hull_meV_per_atom": 2, "magnetic_order": "none"}, "notes_on_the_results": {"notes": ["The valence band comes within 0.02 eV of its top at Γ too.", "Holes, whose edge lies at the zone-boundary point k = (0.5, 0.5, 0): 17.9 mₑ along c, 3400 along b and 9300 normal to the bc plane, with a harmonic mean of 53. Their band comes within 0.02 eV of that edge at Γ, where the gap counts as direct. Their density-of-states mass, with all bands and valleys, is 16.3 mₑ. At the edge's own wavevector, the next band lies 0.09 eV lower. Among the states within 0.1 eV of the edge, that vertical distance falls to about 0.04 eV."]}, "run_times": {"this_property": ["r²SCAN single point with band energies, 6 runs (49 atoms, 18 k-points): from 9 s (bands at 1 k-point) to 2.8 min (bands at 320 k-points) on 16 vCPUs, summing to 8.1 min.", "BoltzTraP2, band interpolation and Boltzmann transport (49 atoms, 4 bands, 263 irreducible k-points): 4 s on 4 vCPUs (AMD EPYC).", "Together these used 2.2 vCPU-hours."]}}